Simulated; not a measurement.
{"film": "amorphous In–Ga–Zn oxide (In:Ga:Zn = 1:2:1)", "defect": "an added N₂ molecule", "series": "N₂ molecules in amorphous In–Ga–Zn oxide (In:Ga:Zn = 1:2:1), from site to site", "method": "Plane-wave PAW DFT in our DFT code, at the one k-point (¼, ¼, ¼) and at the film's own fixed lattice. r²SCAN found the structures, with the middle of a smooth cutoff at 330 eV in the searches and then at 540 eV. HSE06, DD-PBE0 and HISS are single points at those structures, at 510 eV. DD-PBE0 has 1/ε∞ = 0.287 of exact exchange, by the film's calculated ε∞, and HISS is a double range-separated hybrid. An even number of electrons was relaxed without spin, and then tested for a lower magnetic state in r²SCAN, but not in the hybrids. \"HSE06, relaxed\" is no single point, but has each structure converged again in HSE06. At each charge DFT relaxed starting structures about the site. Where a first round of those gave a form of the wanted sort, with an even number of electrons, a learned potential proposed more. The lowest form of that sort was taken, which needn't be the lowest in the cell. Where hops were searched, it then settled, step by step, into any lower minimum that it reaches with its charge kept, either over less than 0.2 eV or, if that minimum is no hop away, by a way no higher than its lowest hop. The film wasn't annealed about it. Only whole, neutral N₂ was searched. The first starts lay within about 3.5 Å of the chosen O, and were followed wherever they relaxed to. No dispersion correction was added, which would lower a molecule's energy in the film. Its turning and rattling are treated as harmonic vibrations, which is crude in a wide void. A hop moves the defect by over 1.5 Å, or changes which anions are bonded to each other. It keeps its charge all the way, and in r²SCAN has a barrier back of at least 0.15 eV. Ways on which the charge leaves for a band weren't aimed at, and don't count. A hop may only cross the void that it's in, and leaving that can take several times as much, so the lowest doesn't show how mobile it is. It starts beside its cell's widest void, so the barriers to leaving that are probably higher than those between narrower places. A hop's barrier is r²SCAN's highest saddle over the start, with no zero-point energy or correction for images. Where it has several, those within 0.1 eV of that one were tested too, and some lower ones, as where its prefactor is large. Its rate adds the waiting time over any of them that lengthens the wait by a quarter or more in some method. An untested one may still be the slowest. A rate is along that one way, and counts no time in any minimum but the start. A hop's end may fall further. A single hop may be undone, so these aren't the activation energies of diffusion. Climbing-image nudged elastic bands (NEBs) ran towards the likeliest neighbouring minima. A saddle was sought at each hump, and any that converged was relaxed down both sides, until saddles, or NEBs with no hump, joined the two ends, or a few rounds had run. The lowest hops found are given, with each sort of end in turn. Rates are from harmonic transition-state theory with quantum modes and no thermal expansion, times Skodje and Truhlar's tunnelling factor for a parabolic barrier. A prefactor is one saddle's rate divided by exp(−barrier/kT), so it includes the zero-point energy, which the barrier leaves out. Every method's rate has r²SCAN's prefactor, in which any other mode within 15 cm⁻¹ of zero counts as 15. The modes are the whole cell's, at the lower cutoff. Structures and charges are r²SCAN's. A way that was still unjoined after a few rounds of NEBs was dropped, unless those put it under every joined hop, in which case more were run. In, Ga and Zn count as bonded to O, F or N within 2.65, 2.35 and 2.5 Å, and to Cl within 0.35 more. Two anions are bonded within 2.1 Å, or 2.3 with Cl. A metal's count of O leaves out an added O₂. Its bond to O is broken or made if it passes that length by 0.15 Å on both sides.", "film's_making": "The film is modelled by 8 cubic, periodic and stoichiometric cells of 171 atoms, with no surface and no hydrogen of their own. A learned potential cooled each from a melt, at 10 K/ps from 1,900 to 700 K, at no pressure. r²SCAN relaxed the cells to zero pressure, though a cube keeps a shear stress of about 1 GPa, and aged them: it put a vacancy (neutral, and +2) or a proton at each O, or a hydride beside each metal atom, relaxed, undid that and relaxed again, and kept any form that was over 0.04 eV lower with no O–O or metal–metal bond. A wider search can still find lower ones. A sputtered or ALD film isn't made so, and its structure may differ.", "known_errors": "At 14 sites of seven such defects in two compositions, r²SCAN's search was repeated with about twice the starts and paths. Two, of F and Cl in an O's place, found lower starts and hadn't ended. Of the others' 14 lowest barriers, eight stayed within 0.05 eV, and six fell, by 3 to 23%, so a lower hop is often missed. Converged again in cells four times as large, in r²SCAN at the lower cutoff, 13 barriers moved by 0.06 eV (root mean square; 4% of their mean), and one of them by about 20%. Another, which moves 26 atoms, didn't converge there. At the same structures, 94 r²SCAN barriers, none of them O₂'s, differed in VASP by 0.05 eV (root mean square; 4% of their mean), and the oxide ion's by 9%. Against the RPA at the same structures, 131 barriers of F, Cl, N₂ and the oxide ion differed by 8% in r²SCAN, 4% in HSE06, 5% in DD-PBE0 and 14% in HISS (root mean squares, over their mean of 1.3 eV). These defects' prefactors weren't tested, and nor was the harmonic approximation.", "lab_check": "We know of no measured barrier or rate that is surely this defect's, so these values are unchecked.", "cell": {"atoms": "In18 Ga36 Zn18 O99", "side_Å": 12.97, "film's_density_g/cm³": 5.66}, "site": "cell 4, site 139, an O that was chosen beside its cell's widest void", "charges": [{"charge": "0", "start": {"it_is": "an N₂ molecule", "bonds": ["N–N at 1.094 Å"], "its_anions": [{"atom": "N", "its_metals_(and_how_many_O_each_has)": "none", "Bader_charge_e": 0.0}, {"atom": "N", "its_metals_(and_how_many_O_each_has)": "Zn at 2.46 Å (4 O)", "Bader_charge_e": -0.06}]}, "search": "12 relaxations at neighbouring places, 8 NEBs and 5 saddles, some of which may be the same", "hops": [{"hop": "N₂ moves to another place", "its_move_Å": 4.42, "saddles_on_the_way": 2, "film's_change": {"furthest_move": "N by 4.95 Å", "move_over_0.5_Å": "2 N and 1 O", "bonds_made": "1 In–O"}, "saddle": {"its_unstable_mode_moves_most": "N", "bonds": ["N–N at 1.101 Å"], "its_anions": [{"atom": "N", "its_metals_(and_how_many_O_each_has)": "Zn at 2.26 Å (3 O)", "Bader_charge_e": -0.06}, {"atom": "N", "its_metals_(and_how_many_O_each_has)": "Zn at 2.33 Å (4 O)", "Bader_charge_e": -0.04}], "atoms_within_3.5_Å_of_the_moving_N_xyz": "N 0.00 0.00 0.00; N 1.01 -0.30 -0.33; Zn -0.35 2.08 -0.83; O -0.90 -1.58 -1.60; Zn -1.02 -2.50 0.05; O 1.42 2.34 0.12; Zn 2.48 0.75 1.13; O 1.97 -1.18 1.77; O -0.33 1.40 -2.61; Ga -0.46 -0.44 -2.95", "imaginary_wavenumber_cm⁻¹": 91}, "end": {"it_is": "an N₂ molecule", "bonds": ["N–N at 1.101 Å"], "its_anions": [{"atom": "N", "its_metals_(and_how_many_O_each_has)": "Zn at 2.34 Å (4 O)", "Bader_charge_e": -0.08}, {"atom": "N", "its_metals_(and_how_many_O_each_has)": "none", "Bader_charge_e": -0.07}]}, "end_over_the_start_eV": {"r²SCAN": 1.46, "HSE06": 1.52, "DD-PBE0": 1.53, "HISS": 1.57, "HSE06, relaxed": 1.53}, "barrier_eV": {"r²SCAN": 2.7, "HSE06": 2.77, "DD-PBE0": 2.74, "HISS": 2.74, "HSE06, relaxed": 2.77}, "barrier's_range_across_methods": {"eV": 0.07, "percent_of_their_mean": 3}, "zero-point_change_eV": 0.03, "rates": {"100 °C": {"prefactor_THz": 4.3, "log10_of_the_rate_per_second": {"r²SCAN": -23.8, "HSE06": -24.8, "DD-PBE0": -24.4, "HISS": -24.4, "HSE06, relaxed": -24.8}, "range_in_decades": 1.0}, "250 °C": {"prefactor_THz": 5.7, "log10_of_the_rate_per_second": {"r²SCAN": -13.3, "HSE06": -13.9, "DD-PBE0": -13.7, "HISS": -13.6, "HSE06, relaxed": -13.9}, "range_in_decades": 0.7}, "400 °C": {"prefactor_THz": 6.4, "log10_of_the_rate_per_second": {"r²SCAN": -7.4, "HSE06": -7.9, "DD-PBE0": -7.7, "HISS": -7.7, "HSE06, relaxed": -7.9}, "range_in_decades": 0.5}}}], "barriers_of_the_other_hops_that_were_found,_in_r²SCAN_at_the_lower_cutoff_eV": [3.08, 3.85]}], "note_on_the_runs": "A run of rough relaxations has up to four, with the time of all and the steps of the longest.", "run_times": ["rough r²SCAN relaxations of a search, in our DFT code, 3 runs (173 atoms): 813 to 1,218 s each on 4 vCPUs (AMD EPYC, Intel Xeon).", "rough r²SCAN bands, with their saddles and descents, in our DFT code, 8 runs (173 atoms): 530 to 4,373 s each on 4 vCPUs (AMD EPYC, Intel Xeon).", "r²SCAN saddle search and single point, in our DFT code (173 atoms): 373 s on 8 vCPUs (AMD EPYC).", "single points in HSE06, DD-PBE0, HISS, with the search for lower states, in our DFT code, 2 runs (173 atoms): 40 to 62 s each on one H100.", "HSE06 saddle search and single point, in our DFT code (173 atoms): 35 s on one H100.", "r²SCAN relaxation and single point, in our DFT code (173 atoms): 270 s on 8 vCPUs (AMD EPYC).", "HSE06 relaxation and single point, in our DFT code (173 atoms): 26 s on one H100.", "the whole cell's rough r²SCAN force constants, by finite differences, in our DFT code, 2 runs (173 atoms): 215 to 230 s each on one H100."]}